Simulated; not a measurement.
{"solid": "Zr", "about": "An element, for the thermochemistry of conductors' atomic layer deposition. It was relaxed from a database's structure, with no shaking. No other forms were searched, so this needn't be the lowest or the usual one.", "method": "Plane-wave PAW DFT, with no Hubbard U or spin–orbit coupling. rev-vdW-DF2 made the structures, and the other functionals are single points on those. Each energy had a search for lower electronic states, and is extrapolated to no smearing. optB88-vdW is close kin to rev-vdW-DF2, so their agreement shows little, and RPBE has no dispersion, which leaves layered and molecular crystals strained or unbound. Every functional's thermal terms come from rev-vdW-DF2's harmonic phonons (by phonopy), at a fixed volume, with no electronic, magnetic or configurational entropy. Melting, sublimation and other changes of phase are ignored.", "in_rev-vdW-DF2": {"space_group": "P6_3/mmc (194)", "volume_in_Å³_an_atom": 22.91, "shortest_distances_in_Å": {"Zr–Zr": 3.169}, "structure": {"cell": {"a_Å": 3.207, "b_Å": 3.207, "c_Å": 5.144, "alpha": 90.0, "beta": 90.0, "gamma": 120.0}, "fractional_positions": "Zr 0.3333 0.6667 0.2500; Zr 0.6667 0.3333 0.7500"}, "phonons": {"atoms_in_the_supercell": 48, "highest_in_cm⁻¹_with_no_LO–TO_splitting": 201, "zero_point_energy_in_eV_an_atom": 0.023, "entropy_at_298_K_in_J/K_a_mole_of_formula_units": 39.3}}, "relaxed_in_each_other_functional": {"r²SCAN+rVV10": {"volume_changes_by_percent": 1.5}, "optB88-vdW": {"volume_changes_by_percent": 0.8}, "RPBE": {"volume_changes_by_percent": 4.6}}, "run_times": ["rev-vdW-DF2 relaxation of a crystal (2 atoms): 6 s on 16 vCPUs (AMD EPYC).", "rev-vdW-DF2 single point, with a search for lower electronic states (2 atoms): 12 s on 16 vCPUs (Intel Xeon).", "r²SCAN+rVV10 single point, with a search for lower electronic states (2 atoms): 12 s on 16 vCPUs (AMD EPYC).", "optB88-vdW single point, with a search for lower electronic states (2 atoms): 7 s on 16 vCPUs (AMD EPYC).", "RPBE single point, with a search for lower electronic states (2 atoms): 11 s on 16 vCPUs (Intel Xeon).", "rev-vdW-DF2 forces for phonopy's finite displacements, in the DFT code (48 atoms): 260 s on 16 vCPUs (Intel Xeon).", "r²SCAN+rVV10 relaxation of a crystal (2 atoms): 4 s on 16 vCPUs (AMD EPYC).", "optB88-vdW relaxation of a crystal (2 atoms): 5 s on 16 vCPUs (Intel Xeon).", "RPBE relaxation of a crystal (2 atoms): 4 s on 16 vCPUs (AMD EPYC)."]}